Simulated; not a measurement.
{"series": "On bare CaO(100), one Ca atom takes 2 Cl and then one CO after another", "what_changes": "their number", "about": "These values are gathered from the members' own records, and the series may have further members that aren't given here. A pair of members is compared in the methods that have both. The methods disagree on it if two put it in opposite orders, each by more than any stated margin, and it's otherwise too close to tell if one is within that margin. Signs are counted likewise. A percentage is null where the mean size is within the margin. Agreement between methods doesn't show that they're right.", "quantities": [{"quantity": "the energy of the whole removal from this site, in eV", "methods_and_checks": ["A model of a step in thermal atomic layer etching. Materials and reagents are varied systematically, so this pair needn't be a known or workable etch. Each value is the energy of its equation's right side less the left, so a large positive one is a very unfavourable step. What isn't in square brackets is a gas. Each gas is the one written molecule, though some would condense or form dimers, as those of Al and Ga do strongly. Plane-wave PAW DFT, with no zero-point terms. Learned potentials proposed the structures, r²SCAN+rVV10 converged them, and any other method is a single point on those. RPBE has no dispersion term, so can put a state that dispersion binds, as it does a large adsorbed molecule, far too high. This sort of step hasn't been checked against measurements on surfaces. With two or more ligands on the atom, one search alone can miss a far lower form. "], "members": [{"member": "1", "note": "[surface] + 2 HCl + CO → [vacancy, 2 H] + CaCl₂(CO).", "r²SCAN+rVV10": -0.26, "HSE06-D3(BJ)": -0.07, "rev-vdW-DF2": -0.14, "RPBE": -0.58, "ωB97M-V": -0.15}, {"member": "2", "note": "[surface] + 2 HCl + 2 CO → [vacancy, 2 H] + CaCl₂(CO)₂.", "r²SCAN+rVV10": -0.7, "HSE06-D3(BJ)": -0.47, "rev-vdW-DF2": -0.57, "RPBE": -0.87, "ωB97M-V": -0.5}], "agreement": {"margin": 0.03, "all methods but RPBE": {"on_each_member's_sign": {"agree": 2, "disagree": 0}, "on_each_pair's_order": {"agree": 1, "disagree": 0}}, "all methods": {"on_each_member's_sign": {"agree": 2, "disagree": 0}, "on_each_pair's_order": {"agree": 1, "disagree": 0}}, "HSE06-D3(BJ) against r²SCAN+rVV10": {"on_each_member's_sign": {"agree": 2, "disagree": 0}, "on_each_pair's_order": {"agree": 1, "disagree": 0}, "mean_difference": 0.21, "mean_absolute_difference_as_percent_of_the_mean_size": 43.8, "mean_absolute_difference_in_changes_between_members_as_percent_of_their_mean_size": 9.1}, "rev-vdW-DF2 against r²SCAN+rVV10": {"on_each_member's_sign": {"agree": 2, "disagree": 0}, "on_each_pair's_order": {"agree": 1, "disagree": 0}, "mean_difference": 0.125, "mean_absolute_difference_as_percent_of_the_mean_size": 26.0, "mean_absolute_difference_in_changes_between_members_as_percent_of_their_mean_size": 2.3}, "ωB97M-V against r²SCAN+rVV10": {"on_each_member's_sign": {"agree": 2, "disagree": 0}, "on_each_pair's_order": {"agree": 1, "disagree": 0}, "mean_difference": 0.155, "mean_absolute_difference_as_percent_of_the_mean_size": 32.3, "mean_absolute_difference_in_changes_between_members_as_percent_of_their_mean_size": 20.5}, "RPBE against r²SCAN+rVV10": {"on_each_member's_sign": {"agree": 2, "disagree": 0}, "on_each_pair's_order": {"agree": 1, "disagree": 0}, "mean_difference": -0.245, "mean_absolute_difference_as_percent_of_the_mean_size": 51.0, "mean_absolute_difference_in_changes_between_members_as_percent_of_their_mean_size": 34.1}}}, {"quantity": "the energy of the whole removal from the bulk crystal, in eV", "methods_and_checks": ["A model of a step in thermal atomic layer etching. Materials and reagents are varied systematically, so this pair needn't be a known or workable etch. Each value is the energy of its equation's right side less the left, so a large positive one is a very unfavourable step. What isn't in square brackets is a gas. Each gas is the one written molecule, though some would condense or form dimers, as those of Al and Ga do strongly. Plane-wave PAW DFT, with no zero-point terms. Learned potentials proposed the structures, r²SCAN+rVV10 converged them, and any other method is a single point on those. RPBE has no dispersion term, so can put a state that dispersion binds, as it does a large adsorbed molecule, far too high. This sort of step hasn't been checked against measurements on surfaces. With two or more ligands on the atom, one search alone can miss a far lower form. "], "members": [{"member": "1", "note": "[Ca's share of the crystal] + 2 HCl + CO → CaCl₂(CO) + H₂O.", "r²SCAN+rVV10": 0.55, "HSE06-D3(BJ)": 0.66, "rev-vdW-DF2": 0.54, "RPBE": -0.2, "ωB97M-V": 0.56}, {"member": "2", "note": "[Ca's share of the crystal] + 2 HCl + 2 CO → CaCl₂(CO)₂ + H₂O.", "r²SCAN+rVV10": 0.1, "HSE06-D3(BJ)": 0.26, "rev-vdW-DF2": 0.11, "RPBE": -0.49, "ωB97M-V": 0.22}], "agreement": {"margin": 0.03, "all methods but RPBE": {"on_each_member's_sign": {"agree": 2, "disagree": 0}, "on_each_pair's_order": {"agree": 1, "disagree": 0}}, "all methods": {"on_each_member's_sign": {"agree": 0, "disagree": 2}, "on_each_pair's_order": {"agree": 1, "disagree": 0}}, "HSE06-D3(BJ) against r²SCAN+rVV10": {"on_each_member's_sign": {"agree": 2, "disagree": 0}, "on_each_pair's_order": {"agree": 1, "disagree": 0}, "mean_difference": 0.135, "mean_absolute_difference_as_percent_of_the_mean_size": 41.5, "mean_absolute_difference_in_changes_between_members_as_percent_of_their_mean_size": 11.1}, "rev-vdW-DF2 against r²SCAN+rVV10": {"on_each_member's_sign": {"agree": 2, "disagree": 0}, "on_each_pair's_order": {"agree": 1, "disagree": 0}, "mean_difference": 0.0, "mean_absolute_difference_as_percent_of_the_mean_size": 3.1, "mean_absolute_difference_in_changes_between_members_as_percent_of_their_mean_size": 4.4}, "ωB97M-V against r²SCAN+rVV10": {"on_each_member's_sign": {"agree": 2, "disagree": 0}, "on_each_pair's_order": {"agree": 1, "disagree": 0}, "mean_difference": 0.065, "mean_absolute_difference_as_percent_of_the_mean_size": 20.0, "mean_absolute_difference_in_changes_between_members_as_percent_of_their_mean_size": 24.4}, "RPBE against r²SCAN+rVV10": {"on_each_member's_sign": {"agree": 0, "disagree": 2}, "on_each_pair's_order": {"agree": 1, "disagree": 0}, "mean_difference": -0.67, "mean_absolute_difference_as_percent_of_the_mean_size": 206.2, "mean_absolute_difference_in_changes_between_members_as_percent_of_their_mean_size": 35.6}}}]}